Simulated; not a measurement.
{"capacitor": "A film of wurtzite Al₀.₆₇Sc₀.₃₃N (0001), 8 cation planes thick, at the polar bulk's lattice, between Al(111) electrodes, polarised upwards, with one N moved from the film's outermost layer into the electrode at the bottom face", "model": "It's a periodic stack at 0 K, which starts as one domain with abrupt, coherent interfaces, though the search may move their outermost anions. One slab of the electrode joins the film's top to the next image's bottom, which shorts the capacitor. The cell's area is 55.3 Å², each plane has 6 of the film's cations, and the electrodes are strained onto it. The alloy is one ordered arrangement, with the same composition in every layer, and its rarer cations in zigzag chains of neighbours across the film, so its gap can differ from a random alloy's. Unless a change is named, the film starts stoichiometric, in whole bilayers. Polarisation is counted from the flat, layered form's, so it points to the metal-polar face.", "method": "Plane-wave PAW DFT in VASP 6.6.1 at 520 eV, with 3 irreducible k-points, Gaussian smearing of 0.15 eV and no spin. For each face the learned potential PET-MAD proposed structures, from a basin-hopping search of the registry and the outermost atoms' places, at one orientation of the electrode. Where it found several low ones, they were ranked by three DFT steps each, in a film of 6 cation planes whose middle was held as in the bulk. The whole stack's atoms and its third cell vector were then relaxed in r²SCAN+rVV10, with PET-MAD proposing the steps. Every other method is a single point on that structure. In that relaxed stack PET-MAD tried 6 anions to take and 24 places for the atom. After three DFT steps its best starts had 0.00 eV and 0.14 eV over the one that was relaxed in r²SCAN+rVV10, as a neutral cell. The defect repeats every 55 Å² (1.8×10¹⁴ cm⁻²), with its nearest image 5.6 Å away. A defect can trade electrons with the electrodes, and a charged one is then a sheet of charge, which can cost more than a dilute one would. No atom enters or leaves the cell. Where atoms took each other's sites, the defect is given where it ended. The emptied site is carried with the cation planes beside it. The bands' shifts are those of the electrostatic potential at the cations. A barrier is the distance from the Fermi level to the film's band edge, extrapolated to its outermost cations along the straight line of the electrostatic potential at its middle's atoms, whose slope is the field. In a polar (001) fluorite that line is fitted with a tail from each face, which falls to 31% a plane, so its field is the one that the middle would have without the faces' distortions. r²SCAN+rVV10's edges are those of a crystal that repeats the film's middle, on a Γ-centred mesh and without spin–orbit coupling. A layer's offset is null where it lacks a fifth or more of the bulk's anions.", "known_errors": "These energies have no measured values to be checked against. Faces of nearly the same energy can have very different barriers, and the search can miss a lower one. Between HfO₂, Hf₀.₅Zr₀.₅O₂ and ZrO₂ on one electrode, beyond the usual shift between those films, 30% of the barriers differed by over 0.25 eV (14% of their mean), and the worst by 2.5 eV, which can reverse the change on switching. So such a difference may come from the face that was found, and not from the film or electrode.", "numerical_checks": "The relaxation took 5 DFT points, and left a largest force of 0.020 eV/Å. A single point with spin ended with no moment over 0.05 µB.", "the_film's_bulk": {"lattice": "stress-free", "atoms_in_its_cell": 12, "that_cell's_r²SCAN+rVV10_edges_A": [5.636, 5.657, 4.96], "angles_deg": [90.0, 90.0, 119.9], "gaps_eV": {"r²SCAN+rVV10": 3.28, "PBEsol": 2.8, "LDA": 2.75, "RPBE": 2.94, "TASK": 3.93, "HSE06": 4.2}, "the_polar_phase's_r²SCAN+rVV10_polarisation_across_the_film_uC_per_cm2": 106.3, "its_PBEsol_optical_permittivity": 5.7}, "the_electrodes": {"crystal": "fcc Al", "face": "Al(111)", "r²SCAN+rVV10_bulk_a_b_c_A": [3.984, 3.984, 3.984], "principal_strains_to_fit_the_film_percent": [0.5, 0.0], "atomic_planes": 5, "atoms_in_its_first_plane": {"Al": 8}}, "energy_to_make_it_eV": {"r²SCAN+rVV10": 1.77, "PBEsol": 1.63, "LDA": 1.67, "RPBE": 1.55, "the_methods_agree_in_sign": "yes", "PBEsol_on_a_finer_k-mesh": 1.63}, "without_the_defect": {"outcome": "It stays polar, with 101% of the bulk's polarisation across its middle.", "r²SCAN+rVV10_barriers_at_the_bottom_and_top_eV": {"for_electrons": [0.99, 1.13], "for_holes": [2.35, 2.22]}, "r²SCAN+rVV10_upward_field_MV_per_cm": 0.8}, "r²SCAN+rVV10_surroundings": {"the_emptied_site": {"height_above_the_bottom_cation_plane_A": -0.56, "its_nearest_atoms_before_A": "Al 1.86; Al 1.87; Al 1.92; Sc 2.14", "and_after_A": "Al 1.79; Al 1.82; Al 2.15; Sc 2.16"}, "the_moved_or_added_atom": {"height_above_the_bottom_cation_plane_A": -3.15, "its_nearest_atoms_A": "Al 1.87; Al 1.88; Al 1.90; Al 1.93; N 2.93", "Bader_charge_e": -2.45, "depth_past_the_electrode's_first_plane_of_metal_A": 0.55}, "electrons_that_the_electrode's_own_atoms_gain_at_the_bottom_and_top_by_Bader": [-1.69, 0.04], "cation_planes_from_the_bottom": {"height_A": [0.0, 2.48, 4.98, 7.47, 9.95, 12.43, 14.9, 17.42], "cations'_offset_above_their_layer's_anions_A": [0.46, 0.51, 0.52, 0.51, 0.51, 0.51, 0.5, 0.55], "that_offset_in_the_bulk_A": [0.5, 0.5, 0.5, 0.5, 0.5, 0.5, 0.5, 0.5], "states_at_the_Fermi_level_per_eV_and_cation": [0.047, 0.0041, 0.00058, 0.0001, 0.00015, 0.00058, 0.007, 0.045], "cations'_mean_Bader_charge_e": [1.99, 2.23, 2.22, 2.23, 2.23, 2.23, 2.23, 2.05], "that_offset_without_the_defect_A": [0.49, 0.51, 0.51, 0.51, 0.51, 0.5, 0.5, 0.54], "the_defect's_shift_of_the_bands_against_the_Fermi_level_eV": [-0.34, -0.09, -0.06, -0.06, -0.04, -0.03, -0.03, -0.03]}}, "r²SCAN+rVV10_structure": {"formula": "Sc16N48Al72", "cell_A": [[5.636, 0.0, 0.0], [0.0, 9.81, 0.0], [-2.697, 2.402, 32.441]], "only_these_atoms_are_printed": "those within 4.5 Å of the defect", "the_emptied_site_x_y_z_A": [4.48, 1.86, -0.56], "atoms_x_y_z_A": "Al 1.53 5.71 -5.40; Al 1.63 0.77 -5.33; Al 3.00 8.09 -5.31; Al 4.37 0.82 -5.30; Al 4.43 5.63 -5.28; Al 0.16 8.07 -5.08; Al 2.76 4.88 -3.25; Al 0.16 0.26 -3.21; N 0.21 8.17 -3.15; Al 4.22 2.29 -2.65; Al 1.50 7.01 -2.44; Al 4.21 7.63 -2.42; Al 1.43 2.65 -2.40; Al 2.65 0.15 -2.24; Al 5.14 4.83 -2.20; N 1.66 6.77 -0.56; N 4.50 7.97 -0.55; N 1.62 3.03 -0.53; N 2.06 0.00 -0.33; N 4.80 4.90 -0.25; Sc 5.53 9.81 -0.21; Sc 2.64 4.89 -0.20; Al 2.79 1.71 0.08; Al 5.50 3.17 0.10; Al 2.76 8.12 0.11; Al 5.57 6.60 0.12; N 2.82 1.79 1.95; N 5.39 0.00 1.97; N 5.63 3.10 1.97; N 2.56 4.91 2.02; Sc 4.64 4.90 2.39; Sc 1.83 0.00 2.41; Al 1.78 3.24 2.52; Al 4.60 1.65 2.52"}, "notes_on_the_results": {"doubts": ["In this stack, the bottom electrode's plane 1, counted from the film, rearranged, with atoms 0.5 Å (rms) from its crystal's sites.", "In the capacitor that it's compared with, the bottom electrode's plane 1, counted from the film, rearranged, with atoms 0.4 Å (rms) from its crystal's sites."]}, "run_times": ["r²SCAN+rVV10 relaxation of the film's bulk crystal in VASP (12 atoms): 1,844 s on 32 vCPUs (AMD EPYC).", "r²SCAN+rVV10, PBEsol, LDA, RPBE, TASK band edges of the film's bulk crystal in VASP (12 atoms): 82 s on 32 vCPUs (Intel Xeon).", "HSE06 band edges of the film's bulk crystal in VASP (12 atoms): 927 s on 32 vCPUs (AMD EPYC).", "r²SCAN+rVV10 Berry phases and PBEsol optical permittivity of the film's bulk crystal in VASP (12 atoms): 672 s on 32 vCPUs (AMD EPYC).", "r²SCAN+rVV10 relaxation of an electrode's bulk crystal in VASP (4 atoms): 194 s on 16 vCPUs (AMD EPYC).", "search for an interface's structure with the learned potential PET-MAD, 2 runs (88 atoms): 438 to 482 s each on 32 vCPUs (Intel Xeon).", "first relaxation of a capacitor with the learned potential PET-MAD, 6 runs (112 to 136 atoms): 15 to 31 s each on 8 vCPUs (AMD EPYC, Intel Xeon).", "r²SCAN+rVV10 relaxation of a capacitor in VASP, with steps from PET-MAD, 9 runs (112 to 136 atoms): 804 to 2,783 s each on 32 vCPUs (AMD EPYC, Intel Xeon).", "search for a defect's site with the learned potential PET-MAD (136 atoms): 206 s on 32 vCPUs (AMD EPYC).", "r²SCAN+rVV10 single point of a capacitor in VASP, with Bader charges by critic2, 2 runs (136 atoms): 474 to 701 s each on 32 vCPUs (AMD EPYC).", "PBEsol, LDA, RPBE single points of a capacitor in VASP, 2 runs (136 atoms): 631 to 948 s each on 32 vCPUs (AMD EPYC).", "PBEsol single point of a capacitor in VASP, 2 runs (136 atoms): 477 to 646 s each on 32 vCPUs (Intel Xeon).", "r²SCAN+rVV10 single point of a capacitor with spin in VASP, 2 runs (136 atoms): 1,391 to 1,771 s each on 32 vCPUs (Intel Xeon).", "TASK single point of a capacitor in VASP (136 atoms): 753 s on 32 vCPUs (AMD EPYC).", "r²SCAN+rVV10 band edges and Berry phase of a crystal that repeats the film's middle in VASP (12 atoms): 106 s on 32 vCPUs (AMD EPYC)."]}